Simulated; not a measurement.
{"series": "Paramagnetic Na on a cation's site, where that cation's formal charge and the defect's charge add to +3, with S = 1", "what_changes": "the host or the site, and with them perhaps the atom that holds the spin", "about": "These values are gathered from the members' own records, and the series may have further members that aren't given here. A pair of members is compared in the methods that have both. The methods disagree on it if two put it in opposite orders, each by more than any stated margin, and it's otherwise too close to tell if one is within that margin. Signs are counted likewise. A percentage is null where the mean size is within the margin. Agreement between methods doesn't show that they're right.", "quantities": [{"quantity": "the isotropic hyperfine coupling of ²³Na, in MHz", "methods_and_checks": ["These are calculated by DFT in VASP, in HSE06, a dielectric-dependent PBE0, r²SCAN and PBEsol, all at HSE06's static structure, with no spin–orbit coupling. Even in the hybrids, a small isotropic part can be off by tens of per cent or more for that reason, as each record's tests on radicals show. Each cell has one k-point. For the same spin density a coupling goes as 1/S. Against measured couplings, HSE06's median error in size was 7% for nuclei other than transition-metal guests' own, which passed our check, and 39% for those, which missed it: d³ and d⁵ ions were too small, and the d⁷ and d⁸ ions of Co, Ni and Cu too large."], "members": [{"member": "Na_Al(0) in wurtzite AlN", "note": "In PBEsol this coupling differs between the one k-point and a mesh by 14% of the larger.", "HSE06": -6.7, "DD-PBE0": -7.24, "r²SCAN": -16.7, "PBEsol": -15.5}, {"member": "Na_Al(0) in α-Al₂O₃", "HSE06": 7.52, "DD-PBE0": 10.2, "r²SCAN": -1.96, "PBEsol": -4.36}, {"member": "Na_Ga(0) in wurtzite GaN", "HSE06": -8.26, "DD-PBE0": -15.8, "r²SCAN": -19.5, "PBEsol": -16.0}], "agreement": {"margin": 1.0, "all methods": {"on_each_member's_sign": {"agree": 2, "disagree": 1}, "on_each_pair's_order": {"agree": 2, "disagree": 0, "too_close_to_tell": 1}}, "DD-PBE0 against HSE06": {"on_each_member's_sign": {"agree": 3, "disagree": 0}, "on_each_pair's_order": {"agree": 3, "disagree": 0}, "mean_difference": -1.8, "mean_absolute_difference_as_percent_of_the_mean_size": 47.9, "mean_absolute_difference_in_changes_between_members_as_percent_of_their_mean_size": 64.8}, "r²SCAN against HSE06": {"on_each_member's_sign": {"agree": 2, "disagree": 1}, "on_each_pair's_order": {"agree": 3, "disagree": 0}, "mean_difference": -10.2, "mean_absolute_difference_as_percent_of_the_mean_size": 136.7, "mean_absolute_difference_in_changes_between_members_as_percent_of_their_mean_size": 11.2}, "PBEsol against HSE06": {"on_each_member's_sign": {"agree": 2, "disagree": 1}, "on_each_pair's_order": {"agree": 2, "disagree": 0, "too_close_to_tell": 1}, "mean_difference": -9.47, "mean_absolute_difference_as_percent_of_the_mean_size": 126.4, "mean_absolute_difference_in_changes_between_members_as_percent_of_their_mean_size": 26.2}}}, {"quantity": "the net spin in the space that is nearer to the guest than to any other atom, in electrons", "methods_and_checks": ["These are calculated by DFT in VASP, in HSE06, a dielectric-dependent PBE0, r²SCAN and PBEsol, all at HSE06's static structure, with no spin–orbit coupling. Even in the hybrids, a small isotropic part can be off by tens of per cent or more for that reason, as each record's tests on radicals show. Each cell has one k-point. For the same spin density a coupling goes as 1/S. Against measured couplings, HSE06's median error in size was 7% for nuclei other than transition-metal guests' own, which passed our check, and 39% for those, which missed it: d³ and d⁵ ions were too small, and the d⁷ and d⁸ ions of Co, Ni and Cu too large."], "members": [{"member": "Na_Al(0) in wurtzite AlN", "HSE06": 0.058, "DD-PBE0": 0.058, "r²SCAN": 0.053, "PBEsol": 0.054}, {"member": "Na_Al(0) in α-Al₂O₃", "HSE06": 0.026, "DD-PBE0": 0.028, "r²SCAN": 0.022, "PBEsol": 0.022}, {"member": "Na_Ga(0) in wurtzite GaN", "HSE06": 0.051, "DD-PBE0": 0.047, "r²SCAN": 0.043, "PBEsol": 0.038}], "agreement": {"margin": 0.02, "all methods": {"on_each_member's_sign": {"agree": 3, "disagree": 0}, "on_each_pair's_order": {"agree": 1, "disagree": 0, "too_close_to_tell": 2}}, "DD-PBE0 against HSE06": {"on_each_member's_sign": {"agree": 3, "disagree": 0}, "on_each_pair's_order": {"agree": 1, "disagree": 0, "too_close_to_tell": 2}, "mean_difference": -0.000667, "mean_absolute_difference_as_percent_of_the_mean_size": 4.4, "mean_absolute_difference_in_changes_between_members_as_percent_of_their_mean_size": 18.7}, "r²SCAN against HSE06": {"on_each_member's_sign": {"agree": 3, "disagree": 0}, "on_each_pair's_order": {"agree": 2, "disagree": 0, "too_close_to_tell": 1}, "mean_difference": -0.00567, "mean_absolute_difference_as_percent_of_the_mean_size": 12.6, "mean_absolute_difference_in_changes_between_members_as_percent_of_their_mean_size": 12.5}, "PBEsol against HSE06": {"on_each_member's_sign": {"agree": 3, "disagree": 0}, "on_each_pair's_order": {"agree": 1, "disagree": 0, "too_close_to_tell": 2}, "mean_difference": -0.007, "mean_absolute_difference_as_percent_of_the_mean_size": 15.6, "mean_absolute_difference_in_changes_between_members_as_percent_of_their_mean_size": 28.1}}}]}